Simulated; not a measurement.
{"title": "Ordered monolayers of R–SH (R = pentafluorophenyl) on bare W(110)", "method": "Plane-wave PAW DFT in VASP 6.6.1, at 0 K with no vibrations. rev-vdW-DF2 relaxed the structures, and r²SCAN+rVV10, optB88-vdW and BEEF-vdW are single points on those. The three vdW-DFs use VASP's recommended PAW datasets at 500 eV, and r²SCAN+rVV10 harder ones at 600 eV. The single points have real-space projectors, a dipole correction and on a metal a finer mesh of k-points than the relaxations. Smearing is Gaussian, of 0.15 eV on a metal and otherwise 0.03, and energies are extrapolated to none. At each density, rigid molecules with extended chains were packed from random starts, the learned potential PET-MAD-S with D3 relaxed and varied the best of those, and DFT relaxed the lowest few. The free molecule is the lowest of up to four conformers, with its chain extended. Where a layer seemed to lie too high it had a further start, which was built from a like layer with another tail or on a like face, or came from a longer search on the potential. Further searches started with a ring lying flat on the face, and at each density also with an upright molecule beside it. That one had to stay bound to the face.", "known_errors": "This kind of calculation missed our marks against measured monolayers, each of which was compared at its measured density, or else at the one with the lowest energy per molecule. For 33 layers the change of work function was off by 0.5 to 0.6 eV (69 to 87%, by the functional), mostly too negative, which is about as poor as guessing one value. Only 8 of those were measured from a clean face, and there rev-vdW-DF2 was off by 0.4 eV (56%). The tilts of 22 were off by 23° (109%), mostly too large. The thicknesses of 13 were off by 18%, and the densities of 18 by 19%, both mostly too small. The energies are unchecked. A second, harder search of 55 random layers found a packing over 0.1 eV lower for 3 of them, by up to 0.3 eV (16%). It moved their changes of work function, which depend strongly on the packing, by about 0.14 eV (12%) on average, and by up to 1.6 eV. Finer k-points moved 16 layers' energies by at most 0.02 eV (0.3% on average). The layer is a perfect crystal with at most three molecules in its cell, on a flat face. So small a cell can space the heads unevenly, which overstates a layer's crowding. A real layer has disordered chains, domains and pinholes, and may rebuild the face, as thiolates do on Cu, Ag and Au by binding adatoms. The search started from the stated form of the head, with acidic protons free to move, so another form may be lower. No barrier to forming the layer, or to its falling apart, was calculated. The energies leave out the entropy that a gas loses on binding, and any solvent, so they don't by themselves say which density forms. ", "face": {"name": "bare W(110)", "made": "The slab was cut from the bulk crystal, with 4 atomic layers. The lowest 2 are held at the bulk's places. It keeps the lattice constants of r²SCAN+rVV10, and was relaxed again in each layer's own cell."}, "molecule": {"formula": "C₆HF₅S", "smiles": "Sc1c(F)c(F)c(F)c(F)c1F", "R": "pentafluorophenyl"}, "equation": "R–SH → RS* + ½ H₂", "notation": "* marks what is on the face, and a negative energy is downhill from the clean face and the gas. A tilt is from the face's normal, and the thickness runs from the clean face's highest atom to each molecule's highest, both other than H, and is averaged over the cell's molecules. The change of work function is that of the vacuum level over the face, against that under the slab.", "layers": [{"molecules_per_nm²": 4.04, "area_per_molecule_Å²": 24.7, "molecules_in_the_cell": 2, "k_points": "5×8", "energy_of_the_equation_per_molecule_eV": {"rev-vdW-DF2": -2.58, "r²SCAN+rVV10": -2.88, "optB88-vdW": -2.69, "BEEF-vdW": -2.31}, "energy_per_area_in_rev-vdW-DF2_eV_per_nm²": -10.4, "change_of_work_function_eV": {"rev-vdW-DF2": -0.05, "r²SCAN+rVV10": -0.21, "optB88-vdW": 0.02, "BEEF-vdW": 0.11}, "work_function_of_the_clean_slab_eV": {"rev-vdW-DF2": 5.1, "r²SCAN+rVV10": 5.02, "optB88-vdW": 5.07, "BEEF-vdW": 5.07}, "tilt_of_each_tail_degrees": [11, 9], "thickness_Å": 7.7, "each_molecule's_bonds_to_the_face_Å": ["S–W 2.41, S–W 2.45, S–W 2.51, S–W 3.25", "S–W 2.42, S–W 2.47, S–W 2.51"], "packings_relaxed_with_the_potential": 76, "DFT's_other_packings_above_it_eV_per_molecule": [0.0, 0.07]}, {"molecules_per_nm²": 3.54, "area_per_molecule_Å²": 28.3, "molecules_in_the_cell": 2, "k_points": "5×7", "energy_of_the_equation_per_molecule_eV": {"rev-vdW-DF2": -2.62, "r²SCAN+rVV10": -2.88, "optB88-vdW": -2.71, "BEEF-vdW": -2.38}, "energy_per_area_in_rev-vdW-DF2_eV_per_nm²": -9.3, "change_of_work_function_eV": {"rev-vdW-DF2": -0.01, "r²SCAN+rVV10": -0.13, "optB88-vdW": 0.05, "BEEF-vdW": 0.14}, "work_function_of_the_clean_slab_eV": {"rev-vdW-DF2": 5.08, "r²SCAN+rVV10": 5.01, "optB88-vdW": 5.06, "BEEF-vdW": 5.05}, "tilt_of_each_tail_degrees": [23, 24], "thickness_Å": 7.3, "each_molecule's_bonds_to_the_face_Å": ["S–W 2.47, S–W 2.47, S–W 2.50", "S–W 2.47, S–W 2.48, S–W 2.50"], "packings_relaxed_with_the_potential": 80, "DFT's_other_packings_above_it_eV_per_molecule": [0.03, 0.06], "doubts": ["Some of these results are doubtful; see the notes after them."], "notes_on_the_results": {"doubts": ["Another packing fell 1.58 eV a molecule lower in rev-vdW-DF2, as its C–F bond parted, so this layer may not last."]}}, {"molecules_per_nm²": 2.83, "area_per_molecule_Å²": 35.3, "molecules_in_the_cell": 2, "k_points": "5×5", "energy_of_the_equation_per_molecule_eV": {"rev-vdW-DF2": -3.15, "r²SCAN+rVV10": -3.47, "optB88-vdW": -3.04, "BEEF-vdW": -2.45}, "energy_per_area_in_rev-vdW-DF2_eV_per_nm²": -8.9, "change_of_work_function_eV": {"rev-vdW-DF2": 0.38, "r²SCAN+rVV10": 0.25, "optB88-vdW": 0.46, "BEEF-vdW": 0.55}, "work_function_of_the_clean_slab_eV": {"rev-vdW-DF2": 5.07, "r²SCAN+rVV10": 5.01, "optB88-vdW": 5.06, "BEEF-vdW": 5.06}, "tilt_of_each_tail_degrees": [87, 10], "thickness_Å": 5.5, "each_molecule's_bonds_to_the_face_Å": ["C–W 2.16, C–W 2.17, C–W 2.21, C–W 2.28, F–W 2.33, C–W 2.34, F–W 2.42, S–W 2.43, C–W 2.43, S–W 2.55, C–W 2.59, C–W 2.64, C–W 2.70, C–W 2.71, C–W 2.77, S–W 3.01", "S–W 2.42, S–W 2.46, S–W 2.52"], "packings_relaxed_with_the_potential": 55, "doubts": ["Some of these results are doubtful; see the notes after them."], "notes_on_the_results": {"doubts": ["A ring has leant over, and binds the metal through its own carbons, so its values are unlike an upright layer's, which in BEEF-vdW is often the lower.", "Another packing fell 0.98 eV a molecule lower in rev-vdW-DF2, as its C–F bond parted, so this layer may not last."]}}], "between_the_densities": {"molecules_per_nm²_with_the_lowest_energy_per_molecule": {"rev-vdW-DF2": 2.83, "r²SCAN+rVV10": 2.83, "optB88-vdW": 2.83, "BEEF-vdW": 2.83}, "one_density_is_within_0.05_eV_of_the_lowest_in_every_method": true, "energy_of_each_added_molecule_eV": {"from 2.83 to 3.54 per nm²": {"rev-vdW-DF2": -0.5, "r²SCAN+rVV10": -0.5, "optB88-vdW": -1.4, "BEEF-vdW": -2.1}, "from 3.54 to 4.04 per nm²": {"rev-vdW-DF2": -2.3, "r²SCAN+rVV10": -2.9, "optB88-vdW": -2.5, "BEEF-vdW": -1.8}}, "note": "An added molecule's energy is a small difference between two layers, which magnifies their errors several times."}, "structure_of_one_layer": {"molecules_per_nm²": 3.54, "cell_Å": [[-7.301, 5.162, 0.0], [-3.65, -5.162, 0.0], [0.0, 0.0, 30.0]], "atoms_Å": ["W -7.30 1.29 1.00 held", "W -6.39 2.58 3.24 held", "W -5.47 3.87 5.49", "W -8.23 0.03 7.70", "W -3.65 -1.29 1.00 held", "W -2.74 0.00 3.24 held", "W -1.84 1.30 5.46", "W -4.59 -2.58 7.70", "W -4.56 1.29 1.00 held", "W -3.65 2.58 3.24 held", "W -6.39 -1.29 5.50", "W -5.50 0.02 7.63", "W -5.48 3.87 1.00 held", "W -8.21 0.00 3.24 held", "W -7.31 1.30 5.47", "W -6.41 2.59 7.71", "W -0.91 -1.29 1.00 held", "W 0.00 0.00 3.24 held", "W -2.74 -3.87 5.50", "W -1.78 -2.61 7.70", "W -1.83 1.29 1.00 held", "W -4.56 -2.58 3.24 held", "W -3.65 -1.29 5.49", "W -2.76 0.02 7.71", "W -6.39 -1.29 1.00 held", "W -5.48 0.00 3.24 held", "W -4.57 1.29 5.50", "W -3.61 2.55 7.70", "W -2.74 -3.87 1.00 held", "W -1.83 -2.58 3.24 held", "W -0.91 -1.29 5.50", "W -0.02 0.02 7.63", "S -3.20 -1.62 9.51", "C -2.52 -2.01 11.15", "C -2.48 -3.31 11.67", "F -2.93 -4.36 10.95", "C -1.98 -3.56 12.94", "F -1.91 -4.83 13.41", "C -1.52 -2.50 13.73", "F -1.03 -2.74 14.96", "C -1.56 -1.20 13.23", "F -1.14 -0.17 13.99", "C -2.06 -0.97 11.95", "F -2.11 0.31 11.51", "S -5.01 3.55 9.51", "C -4.44 3.04 11.15", "C -5.28 2.26 11.95", "F -6.50 1.89 11.49", "C -4.90 1.85 13.22", "F -5.73 1.11 13.97", "C -3.65 2.23 13.73", "F -3.28 1.84 14.95", "C -2.80 3.02 12.95", "F -1.59 3.37 13.43", "C -3.21 3.43 11.68", "F -2.35 4.20 10.97"]}, "run_times": ["rev-vdW-DF2 relaxation of a molecule in VASP, with the learned potential PET-MAD-S choosing the steps (13 atoms): 239 s on 32 vCPUs (AMD EPYC).", "single points of a molecule in VASP, in rev-vdW-DF2, optB88-vdW, BEEF-vdW (13 atoms): 351 s on 32 vCPUs (AMD EPYC).", "single points of a molecule in VASP, in r²SCAN+rVV10 (13 atoms): 213 s on 32 vCPUs (AMD EPYC).", "rev-vdW-DF2 relaxation of a molecule in VASP, with the learned potential PET-MAD-S choosing the steps (2 atoms): 160 s on 8 vCPUs (AMD EPYC).", "single points of a molecule in VASP, in rev-vdW-DF2, optB88-vdW, BEEF-vdW (2 atoms): 206 s on 8 vCPUs (AMD EPYC).", "single points of a molecule in VASP, in r²SCAN+rVV10 (2 atoms): 183 s on 8 vCPUs (AMD EPYC).", "search over packings with the learned potential PET-MAD-S and D3, 5 runs (52 to 64 atoms): 132 to 567 s each on 32 vCPUs (AMD EPYC, Intel Xeon).", "rev-vdW-DF2 relaxation in VASP, with the learned potential PET-MAD-S choosing the steps, 8 runs (52 to 64 atoms): 943 to 6,217 s each on 32 vCPUs (AMD EPYC).", "rev-vdW-DF2 relaxation in VASP, with the learned potential PET-MAD-S choosing the steps, 15 runs (20 to 40 atoms): 953 to 5,670 s each on 16 vCPUs (AMD EPYC, Intel Xeon).", "single points in VASP, in rev-vdW-DF2, optB88-vdW, BEEF-vdW, 5 runs (52 to 64 atoms): 1,599 to 3,771 s each on 32 vCPUs (AMD EPYC, Intel Xeon).", "single points in VASP, in rev-vdW-DF2, optB88-vdW, BEEF-vdW, 5 runs (28 to 40 atoms): 2,437 to 3,795 s each on 16 vCPUs (AMD EPYC).", "single points in VASP, in r²SCAN+rVV10, 6 runs (28 to 64 atoms): 5,178 to 8,432 s each on 32 vCPUs (AMD EPYC, Intel Xeon).", "single points in VASP, in rev-vdW-DF2, with spin, 3 runs (52 to 64 atoms): 1,134 to 1,177 s each on 32 vCPUs (AMD EPYC, Intel Xeon).", "search over packings with the learned potential PET-MAD-S and D3, 2 runs (32 atoms): 105 to 383 s each on 16 vCPUs (AMD EPYC, Intel Xeon)."]}